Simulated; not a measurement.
{"formula": "Ba2Bi2O7", "space_group": "Imma", "property": "Bader charges", "method": {"name": "r²SCAN, with Bader's analysis of the density", "program": "our DFT code", "known_error": "In our tests on over 100 crystals, our DFT code's and VASP's mean charges of an element differed by 0.01 e in the median, and by about 0.3 e at most, in perchlorates, where our DFT code's match a calculation with all the electrons."}, "notes": ["A Bader charge is not an oxidation state: in a salt it's usually smaller, and in an alloy it also counts how the atoms share the space.", "Our own script averages the atoms' charges, and gives any maximum of the density on a bond between two like atoms of a non-metal or metalloid to those atoms.", "The values leave out spin–orbit coupling.", "The remaining notes are on the crystal's structure and ground state.", "The ground state's two gaps alone don't show whether spin–orbit coupling has inverted the bands."], "values": {"mean_charges_e": {"Ba": 1.62, "Bi": 2.59, "O": -1.2}, "mean_basin_volumes_Å3": {"Ba": 23.9, "Bi": 13.1, "O": 15.2}}, "structure": {"cell": {"a": 8.012, "b": 11.04, "c": 8.174}, "sites": [["Ba", "4a", 0, 0, 0], ["Ba", "4c", 0.25, 0.25, 0.25], ["Bi", "4b", 0, 0, 0.5], ["Bi", "4d", 0.25, 0.25, 0.75], ["O", "4e", 0, 0.25, 0.8511], ["O", "8h", 0, 0.0916, 0.2851], ["O", "16j", 0.204, 0.1192, 0.5674]], "relaxed_in": "r²SCAN", "starting_structure": "a guess, made by putting other elements into another crystal's structure, and relaxing or resizing it with learned potentials"}, "ground_state": {"method": "r²SCAN", "program": "our DFT code", "energy_above_hull_meV_per_atom": 0, "magnetic_order": "none"}, "notes_on_the_results": {"notes": ["The remaining notes are on the crystal's structure and ground state.", "At its size, the gap in r²SCAN is typically 20 to 40% too narrow, by our tests, and can be under half the real one."]}, "run_times": {"this_property": ["Our DFT code, r²SCAN single point with Bader charges (22 atoms, 5×5×5 k-mesh): 12 s on 16 vCPUs (AMD EPYC)."]}}